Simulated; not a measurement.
{"material": "Pnma PtGe(001) on F-43m SiC(110)", "family": "metals on semiconductors and insulators", "design": {"substrate": "SiC", "film": "PtGe", "fit": 1}, "method": "One abrupt interface between two stoichiometric slabs in vacuum, at 0 K, with the film strained to the substrate. Indices are on the axes of each space group's standard setting. Each crystal was relaxed beforehand in r²SCAN+rVV10 in VASP. The learned potential PET-MAD ranked its faces and endings, and with D3 chose the arrangement, and but for magnetic metals and some other magnets set the film's thinning and inner displacements and each slab's far face, which DFT holds as they are. r²SCAN+rVV10 in our DFT code (PAW, 480 eV, dipole correction) relaxed up to 6 Å on each side of the interface, and the same atoms of each slab alone, for up to three pairs of endings. The values are those of the pair with the highest work of separation less the cost of its two cuts, which is the potential's less what the bare slabs gain in DFT. Band edges are those of the unstrained bulk crystals in HSE06, plus any spin–orbit shift from r²SCAN in VASP, lined up by the atoms' potentials in each slab's middle, and followed to the interface along any field there.", "check_against_measurements": {"summary": "The barriers were compared with published measurements on 249 pairs, whatever face was measured and with a pair's two barriers related by its measured gap, and were 0.45 eV off for electrons and 0.53 for holes (root mean square), with the largest misses on wide gaps. Their differences between two substrates under one metal beat predicting none, though for electrons only narrowly without the gaps of over 5 eV, but those between two metals on one substrate didn't: they were 0.44 eV off against 0.38, though 70% of those measured at 0.2 eV or more had the right sign. The works were compared with those of 62 pairs, mostly from liquid drops on ceramics or glass and then raised by 28% (the median by which the solid metals' calculated surface energies exceed their liquids' measured surface tensions), and were 0.76 J/m² too high on average, most of all on nitrides, SiC and diamond, and their differences were worse than predicting none (1.04 against 0.54 J/m²). The dipole is unchecked. Where two metals' barriers were calculated to differ by 0.65 eV or more, the measured difference was typically a third of that, so a ranking of metals is the calculation's, and may not hold in real contacts. The 25 electron barriers that were calculated at 0.6 eV or less, with 1.5 eV or more for holes, were 0.5 eV too low on average. About a fifth of the library was added after this comparison: most of its magnets, ordered alloys and semimetals, every crystal of over 24 atoms, and those with Pr, Nd or a noble gas. Eleven electron barriers with those metals, seven of them Cr's, were then 0.77 eV off, or 0.43 without Cr on BN, which was 2.2 eV too low. Three more were stopped unfinished.", "properties": {"electron barrier": {"bar": "missed, with an error in a change of substrate of 0.63 eV, against a bar of 0.40 and 1.31 for predicting no change", "least_change_taken_as_resolved": "0.65 eV"}, "hole barrier": {"bar": "missed, with an error in a change of substrate of 0.80 eV, against a bar of 0.40 and 1.71 for predicting no change", "least_change_taken_as_resolved": "0.8 eV"}}, "failed": {"a barrier's change between two metals on one substrate": "an error of 0.44 eV, against a bar of 0.40 and 0.38 for predicting no change", "work of separation": "an error in a change of 1.04 J/m², against a bar of 0.45 and 0.54 for predicting no change"}}, "known_limit": "Against measurements of liquid metals on crystals with a gap, this method's works of separation did worse than predicting no change. They are those of ideal, clean faces, and can be many times the measured ones, above all on diamond, SiC and nitrides. Our DFT code often warns that a k-mesh, which is shifted off Γ, lacks the crystal's symmetry. For 107 bulk crystals with that warning, the HSE06 gaps were within 0.1 eV of VASP's. Its effect on the slabs is untested.", "warnings": ["Nothing tests how far the two crystals would react in time, or whether this interface could be grown. Other faces, endings or oxygen contents can give very different values."], "caution": "Some of these results are doubtful; see the notes after them.", "substrate": {"formula": "SiC", "space_group": "F-43m", "lattice_lengths_A": [4.35, 4.35, 4.35], "face": "(110)", "cells_in_the_ending": 1, "outer_planes_before_relaxing": "SiC, SiC at 1.5 Å", "on_the_relaxed_bare_face": "each element's outermost atom lies at a depth of 0.0 Å for C and 0.2 Å for Si", "hse06_gap_eV": 2.22, "r2scan_rvv10_gap_without_spin_orbit_coupling_eV": 1.68, "spin_orbit_coupling_included": false, "bare_ionisation_energy_eV": 6.72, "bare_electron_affinity_eV": 4.49}, "film": {"formula": "PtGe", "space_group": "Pnma", "lattice_lengths_A": [5.757, 3.713, 6.092], "face": "(001)", "cells_in_the_ending": 1, "outer_planes_before_relaxing": "Ge, Pt at 0.6 Å, Pt at 1.3 Å, Ge at 2.0 Å", "on_the_relaxed_bare_face": "each element's outermost atom lies at a depth of 0.0 Å for Ge and 1.0 Å for Pt", "note": "The lattice lengths are the unstrained crystal's, and the bare levels the strained film's.", "bare_work_function_eV": 4.8}, "fit": "5 cells of PtGe(001) on 8 of SiC(110), with [1-20] along [1-1-4], in 107.1 Å² and 272 atoms; the film is strained by +2.0% and −1.8% in the plane and −0.1% along its normal", "values": {"electron_barrier_eV": 0.88, "hole_barrier_eV": 1.35, "work_of_separation_J_per_m2": 2.48, "shortest_distance_across_A": 1.96, "interface_dipole_eV": -0.57}, "standard_errors": {}, "definitions": {"electron_barrier_eV": "The substrate's conduction edge less the Fermi level.", "hole_barrier_eV": "The Fermi level less the substrate's valence edge.", "work_of_separation_J_per_m2": "The energy to part the interface into two relaxed slabs, with the film still strained.", "shortest_distance_across_A": "The shortest distance between an atom of the substrate and one of the film.", "interface_dipole_eV": "How far joining raises the film's levels against the substrate's, from where a common vacuum level puts them."}, "search": ["the learned potential PET-MAD, with D3's dispersion, relaxed 32 placings, and has a work of separation of 2.53 J/m² for this one", "SiC ends, before relaxing and in one cell of its face, in SiC, SiC at 1.5 Å", "PtGe ends, before relaxing and in one cell of its face, in Ge, Pt at 0.6 Å, Pt at 1.3 Å, Ge at 2.0 Å"], "other_endings": [], "bonding": "shortest distance across 1.96 Å (Ge–C, the film's atom first); contacts within 1.17 times their covalent radii and 0.7 Å of both atoms' shortest: Ge–C 4.7 per nm² at 1.96–1.99 Å, Pt–C 1.9 per nm² at 2.17–2.24 Å, Ge–Si 0.9 per nm² at 2.37 Å, Pt–Si 7.5 per nm² at 2.42–2.63 Å", "structure": {"cell_A": [[3.076, 8.701, 0.0], [-12.305, 0.0, 0.0], [0.0, 0.0, 43.2]], "symbols": "Si C Si C Si C Si C Si C Si C Si C Si C Si C Si C Si C Si C Si C Si C Si C Si C Si C Si C Si C Si C Si C Si C Si C Si C Si C Si C Si C Si C Si C Si C Si C Si C Si C Si C Si C Si C Si C Si C Si C Si C Si C Si C Si C Si C Si C Si C Si C Si C Si C Si C Si C Si C Si C Si C Si C Si C Si C Si C Si C Si C Si C Si C Si C Si C Si C Si C Si C Si C Si C Si C Si C Si C Si C Si C Si C Si C Si C Si C Si C Si C Si C Si C Si C Si C Si C Si C Si C Si C Si C Si C Si C Si C Si C Si C Si C Si C Ge Pt Pt Ge Ge Pt Pt Ge Ge Pt Pt Ge Ge Pt Pt Ge Ge Pt Pt Ge Ge Pt Pt Ge Ge Pt Pt Ge Ge Pt Pt Ge Ge Pt Pt Ge Ge Pt Pt Ge Ge Pt Pt Ge Ge Pt Pt Ge Ge Pt Pt Ge Ge Pt Pt Ge Ge Pt Pt Ge Ge Pt Pt Ge Ge Pt Pt Ge Ge Pt Pt Ge Ge Pt Pt Ge Ge Pt Pt Ge", "substrate_atoms": 192, "positions_from_the_learned_potential_A": [[-7.69, 1.95, 7.03], [-9.23, 1.13, 6.79], [-9.23, 0.0, 8.26], [-7.69, 3.29, 8.3], [-7.69, 2.17, 9.87], [-9.23, 1.08, 9.84], [-9.23, 0.0, 11.38], [-7.69, 3.27, 11.38], [-7.69, 2.18, 12.92], [-9.23, 1.09, 12.92], [-9.23, 0.0, 14.46], [-7.69, 3.26, 14.46], [-7.69, 2.18, 16.0], [-9.23, 1.09, 16.0], [-9.23, 0.0, 17.53], [-7.69, 3.26, 17.53], [-7.69, 2.18, 19.08], [-9.23, 1.09, 19.07], [-9.23, 0.01, 20.62], [-7.68, 3.26, 20.62], [-7.67, 2.16, 22.16], [-9.24, 1.15, 22.14], [-9.26, 0.05, 23.63], [-7.7, 3.27, 23.63], [-7.69, 6.3, 7.03], [-9.23, 5.48, 6.79], [-9.23, 4.35, 8.26], [-7.69, 7.64, 8.3], [-7.69, 6.52, 9.87], [-9.23, 5.43, 9.84], [-9.23, 4.35, 11.38], [-7.69, 7.62, 11.38], [-7.69, 6.53, 12.92], [-9.23, 5.44, 12.92], [-9.23, 4.35, 14.46], [-7.69, 7.61, 14.46], [-7.69, 6.53, 16.0], [-9.23, 5.44, 16.0], [-9.23, 4.35, 17.53], [-7.69, 7.61, 17.53], [-7.69, 6.52, 19.07], [-9.22, 5.43, 19.07], [-9.23, 4.35, 20.61], [-7.68, 7.61, 20.61], [-7.67, 6.5, 22.14], [-9.23, 5.47, 22.14], [-9.22, 4.36, 23.65], [-7.68, 7.64, 23.58], [-4.62, 1.95, 7.03], [-6.15, 1.13, 6.79], [-6.15, 0.0, 8.26], [-4.62, 3.29, 8.3], [-4.62, 2.17, 9.87], [-6.15, 1.08, 9.84], [-6.15, 0.0, 11.38], [-4.62, 3.27, 11.38], [-4.61, 2.18, 12.92], [-6.15, 1.09, 12.92], [-6.15, 0.0, 14.46], [-4.61, 3.26, 14.46], [-4.61, 2.18, 16.0], [-6.15, 1.09, 16.0], [-6.15, 0.0, 17.53], [-4.61, 3.26, 17.53], [-4.62, 2.17, 19.06], [-6.16, 1.08, 19.08], [-3.08, 8.69, 20.62], [-4.62, 3.26, 20.58], [-4.61, 2.15, 22.11], [-6.14, 1.07, 22.17], [-6.08, 0.0, 23.76], [-4.59, 3.14, 23.65], [-4.62, 6.3, 7.03], [-6.15, 5.48, 6.79], [-6.15, 4.35, 8.26], [-4.62, 7.64, 8.3], [-4.62, 6.52, 9.87], [-6.15, 5.43, 9.84], [-6.15, 4.35, 11.38], [-4.62, 7.62, 11.38], [-4.61, 6.53, 12.92], [-6.15, 5.44, 12.92], [-6.15, 4.35, 14.46], [-4.61, 7.61, 14.46], [-4.61, 6.53, 16.0], [-6.15, 5.44, 16.0], [-6.15, 4.35, 17.53], [-4.61, 7.61, 17.53], [-4.62, 6.53, 19.08], [-6.15, 5.44, 19.08], [-6.14, 4.35, 20.63], [-4.62, 7.61, 20.62], [-4.61, 6.52, 22.18], [-6.13, 5.41, 22.21], [-6.09, 4.26, 23.77], [-4.6, 7.71, 23.61], [-1.54, 1.95, 7.03], [-3.08, 1.13, 6.79], [-3.08, 0.0, 8.26], [-1.54, 3.29, 8.3], [-1.54, 2.17, 9.87], [-3.08, 1.08, 9.84], [-3.08, 0.0, 11.38], [-1.54, 3.27, 11.38], [-1.54, 2.18, 12.92], [-3.08, 1.09, 12.92], [-3.08, 0.0, 14.46], [-1.54, 3.26, 14.46], [-1.54, 2.18, 16.0], [-3.08, 1.09, 16.0], [-3.08, 0.0, 17.53], [-1.54, 3.26, 17.53], [-1.54, 2.17, 19.05], [-3.08, 1.09, 19.05], [-0.0, 8.68, 20.56], [-1.54, 3.27, 20.56], [-1.54, 2.14, 22.06], [-3.07, 1.07, 22.05], [-3.16, 0.0, 23.59], [-1.53, 3.22, 23.55], [-1.54, 6.3, 7.03], [-3.08, 5.48, 6.79], [-3.08, 4.35, 8.26], [-1.54, 7.64, 8.3], [-1.54, 6.52, 9.87], [-3.08, 5.43, 9.84], [-3.08, 4.35, 11.38], [-1.54, 7.62, 11.38], [-1.54, 6.53, 12.92], [-3.08, 5.44, 12.92], [-3.08, 4.35, 14.46], [-1.54, 7.61, 14.46], [-1.54, 6.53, 16.0], [-3.08, 5.44, 16.0], [-3.08, 4.35, 17.53], [-1.54, 7.61, 17.53], [-1.54, 6.52, 19.06], [-3.08, 5.44, 19.06], [-3.08, 4.34, 20.58], [-1.55, 7.61, 20.59], [-1.55, 6.52, 22.14], [-3.09, 5.43, 22.14], [-3.11, 4.2, 23.54], [-1.53, 7.56, 23.67], [-10.77, 1.95, 7.03], [-0.0, 1.13, 6.79], [-0.0, 0.0, 8.26], [-10.77, 3.29, 8.3], [-10.77, 2.17, 9.87], [-0.0, 1.08, 9.84], [-0.0, 0.0, 11.38], [-10.77, 3.27, 11.38], [-10.77, 2.18, 12.92], [0.0, 1.09, 12.92], [-12.3, 0.0, 14.46], [-10.77, 3.26, 14.46], [-10.77, 2.18, 16.0], [0.0, 1.09, 16.0], [-12.3, 0.0, 17.53], [-10.77, 3.26, 17.53], [-10.76, 2.18, 19.09], [0.01, 1.09, 19.07], [-9.21, 8.7, 20.61], [-10.77, 3.27, 20.63], [-10.78, 2.23, 22.23], [0.02, 1.11, 22.15], [-9.23, 8.68, 23.64], [-10.79, 3.41, 23.68], [1.53, 6.3, 7.03], [-0.0, 5.48, 6.79], [-0.0, 4.35, 8.26], [1.54, 7.64, 8.3], [1.54, 6.52, 9.87], [-0.0, 5.43, 9.84], [-0.0, 4.35, 11.38], [1.54, 7.62, 11.38], [1.54, 6.53, 12.92], [0.0, 5.44, 12.92], [0.0, 4.35, 14.46], [1.54, 7.61, 14.46], [1.54, 6.53, 16.0], [0.0, 5.44, 16.0], [0.0, 4.35, 17.53], [1.54, 7.61, 17.53], [1.54, 6.52, 19.06], [0.0, 5.44, 19.06], [-0.0, 4.35, 20.59], [1.55, 7.61, 20.59], [1.52, 6.52, 22.12], [-0.02, 5.46, 22.11], [-0.06, 4.37, 23.64], [1.52, 7.67, 23.6], [-7.01, 5.37, 36.41], [0.76, 5.85, 35.67], [-8.71, 6.77, 35.13], [-9.78, 4.5, 34.55], [-7.01, 7.28, 33.38], [-8.11, 5.02, 32.75], [-5.32, 5.88, 32.09], [-9.74, 6.43, 31.43], [-7.02, 5.2, 30.35], [0.85, 6.08, 29.63], [-8.63, 6.62, 29.13], [-9.7, 4.51, 28.26], [-7.6, 7.12, 25.5], [-8.91, 5.1, 25.93], [-5.92, 5.24, 25.99], [1.65, 6.86, 25.42], [-1.47, 7.11, 36.41], [-6.0, 7.59, 35.67], [-3.17, 8.51, 35.13], [-4.24, 6.24, 34.55], [-4.54, 0.31, 33.38], [-2.57, 6.76, 32.75], [0.22, 7.62, 32.09], [-4.2, 8.17, 31.43], [-1.54, 7.12, 30.28], [-6.0, 7.61, 29.82], [-3.19, 8.64, 29.14], [-4.99, 5.98, 28.28], [-1.17, 8.53, 26.9], [-2.99, 6.8, 27.15], [-0.8, 6.38, 25.39], [-4.81, 7.36, 25.53], [-11.32, 0.15, 36.41], [-3.54, 0.63, 35.67], [-0.71, 1.54, 35.13], [1.3, 7.98, 34.55], [-11.31, 2.05, 33.38], [2.97, 8.5, 32.75], [-9.62, 0.66, 32.09], [-1.74, 1.21, 31.43], [-11.3, 0.09, 30.34], [-3.24, 0.31, 29.26], [-0.55, 1.53, 29.08], [1.82, 8.0, 28.11], [-11.12, 2.11, 27.26], [-0.13, 0.35, 26.04], [-9.47, 0.66, 25.98], [-1.73, 1.98, 25.09], [-5.78, 1.89, 36.41], [-10.31, 2.37, 35.67], [-7.48, 3.29, 35.13], [-8.55, 1.02, 34.55], [-5.77, 3.79, 33.38], [-6.87, 1.54, 32.75], [-4.09, 2.4, 32.09], [-8.51, 2.95, 31.43], [-5.75, 1.84, 30.44], [-10.2, 2.5, 29.67], [-7.41, 2.97, 29.07], [-8.6, 0.81, 28.32], [-5.77, 3.03, 27.06], [-6.61, 0.77, 26.21], [-4.14, 1.6, 25.17], [-8.1, 2.66, 25.47], [-0.24, 3.63, 36.41], [-4.77, 4.11, 35.67], [-1.94, 5.03, 35.13], [-3.01, 2.76, 34.55], [-0.24, 5.54, 33.38], [-1.34, 3.28, 32.75], [1.45, 4.14, 32.09], [-2.97, 4.69, 31.43], [-0.26, 3.69, 30.32], [-4.76, 4.08, 29.85], [-2.09, 5.0, 29.15], [-3.53, 2.56, 28.24], [-0.24, 5.41, 27.54], [-1.56, 3.25, 27.08], [0.89, 4.05, 25.89], [-2.95, 4.84, 25.8]], "relaxed_positions_A": [[-7.69, 1.95, 7.03], [-9.23, 1.13, 6.79], [-9.23, 0.0, 8.26], [-7.69, 3.29, 8.3], [-7.69, 2.17, 9.87], [-9.23, 1.08, 9.84], [-9.23, 0.0, 11.38], [-7.69, 3.27, 11.38], [-7.69, 2.18, 12.92], [-9.23, 1.09, 12.92], [-9.23, 0.0, 14.46], [-7.69, 3.26, 14.46], [-7.69, 2.18, 16.0], [-9.23, 1.09, 16.0], [-9.23, 0.0, 17.53], [-7.69, 3.26, 17.53], [-7.68, 2.18, 19.08], [-9.22, 1.09, 19.08], [-9.22, 0.01, 20.63], [-7.67, 3.27, 20.63], [-7.66, 2.17, 22.16], [-9.23, 1.15, 22.16], [-9.24, 0.04, 23.64], [-7.68, 3.29, 23.65], [-7.69, 6.3, 7.03], [-9.23, 5.48, 6.79], [-9.23, 4.35, 8.26], [-7.69, 7.64, 8.3], [-7.69, 6.52, 9.87], [-9.23, 5.43, 9.84], [-9.23, 4.35, 11.38], [-7.69, 7.62, 11.38], [-7.69, 6.53, 12.92], [-9.23, 5.44, 12.92], [-9.23, 4.35, 14.46], [-7.69, 7.61, 14.46], [-7.69, 6.53, 16.0], [-9.23, 5.44, 16.0], [-9.23, 4.35, 17.53], [-7.69, 7.61, 17.53], [-7.68, 6.52, 19.08], [-9.22, 5.43, 19.08], [-9.22, 4.35, 20.63], [-7.66, 7.6, 20.62], [-7.66, 6.5, 22.16], [-9.22, 5.48, 22.16], [-9.21, 4.38, 23.68], [-7.67, 7.65, 23.6], [-4.62, 1.95, 7.03], [-6.15, 1.13, 6.79], [-6.15, 0.0, 8.26], [-4.62, 3.29, 8.3], [-4.62, 2.17, 9.87], [-6.15, 1.08, 9.84], [-6.15, 0.0, 11.38], [-4.62, 3.27, 11.38], [-4.61, 2.18, 12.92], [-6.15, 1.09, 12.92], [-6.15, 0.0, 14.46], [-4.61, 3.26, 14.46], [-4.61, 2.18, 16.0], [-6.15, 1.09, 16.0], [-6.15, 0.0, 17.53], [-4.61, 3.26, 17.53], [-4.61, 2.17, 19.06], [-6.15, 1.08, 19.08], [-3.07, 8.69, 20.63], [-4.61, 3.25, 20.59], [-4.59, 2.14, 22.11], [-6.13, 1.07, 22.19], [-6.08, -0.01, 23.77], [-4.56, 3.13, 23.66], [-4.62, 6.3, 7.03], [-6.15, 5.48, 6.79], [-6.15, 4.35, 8.26], [-4.62, 7.64, 8.3], [-4.62, 6.52, 9.87], [-6.15, 5.43, 9.84], [-6.15, 4.35, 11.38], [-4.62, 7.62, 11.38], [-4.61, 6.53, 12.92], [-6.15, 5.44, 12.92], [-6.15, 4.35, 14.46], [-4.61, 7.61, 14.46], [-4.61, 6.53, 16.0], [-6.15, 5.44, 16.0], [-6.15, 4.35, 17.53], [-4.61, 7.61, 17.53], [-4.61, 6.53, 19.08], [-6.15, 5.43, 19.09], [-6.13, 4.34, 20.64], [-4.61, 7.61, 20.63], [-4.6, 6.51, 22.19], [-6.12, 5.41, 22.23], [-6.07, 4.24, 23.77], [-4.59, 7.71, 23.62], [-1.54, 1.95, 7.03], [-3.08, 1.13, 6.79], [-3.08, 0.0, 8.26], [-1.54, 3.29, 8.3], [-1.54, 2.17, 9.87], [-3.08, 1.08, 9.84], [-3.08, 0.0, 11.38], [-1.54, 3.27, 11.38], [-1.54, 2.18, 12.92], [-3.08, 1.09, 12.92], [-3.08, 0.0, 14.46], [-1.54, 3.26, 14.46], [-1.54, 2.18, 16.0], [-3.08, 1.09, 16.0], [-3.08, 0.0, 17.53], [-1.54, 3.26, 17.53], [-1.53, 2.17, 19.06], [-3.07, 1.08, 19.05], [0.01, 8.68, 20.57], [-1.53, 3.26, 20.57], [-1.52, 2.14, 22.07], [-3.06, 1.06, 22.07], [-3.14, -0.0, 23.61], [-1.5, 3.19, 23.58], [-1.54, 6.3, 7.03], [-3.08, 5.48, 6.79], [-3.08, 4.35, 8.26], [-1.54, 7.64, 8.3], [-1.54, 6.52, 9.87], [-3.08, 5.43, 9.84], [-3.08, 4.35, 11.38], [-1.54, 7.62, 11.38], [-1.54, 6.53, 12.92], [-3.08, 5.44, 12.92], [-3.08, 4.35, 14.46], [-1.54, 7.61, 14.46], [-1.54, 6.53, 16.0], [-3.08, 5.44, 16.0], [-3.08, 4.35, 17.53], [-1.54, 7.61, 17.53], [-1.54, 6.52, 19.06], [-3.08, 5.44, 19.07], [-3.07, 4.34, 20.59], [-1.54, 7.6, 20.6], [-1.54, 6.51, 22.14], [-3.07, 5.42, 22.15], [-3.06, 4.2, 23.57], [-1.52, 7.55, 23.69], [-10.77, 1.95, 7.03], [-0.0, 1.13, 6.79], [-0.0, 0.0, 8.26], [-10.77, 3.29, 8.3], [-10.77, 2.17, 9.87], [-0.0, 1.08, 9.84], [-0.0, 0.0, 11.38], [-10.77, 3.27, 11.38], [-10.77, 2.18, 12.92], [0.0, 1.09, 12.92], [-12.3, 0.0, 14.46], [-10.77, 3.26, 14.46], [-10.77, 2.18, 16.0], [0.0, 1.09, 16.0], [-12.3, 0.0, 17.53], [-10.77, 3.26, 17.53], [-10.76, 2.18, 19.09], [0.01, 1.08, 19.08], [-9.2, 8.69, 20.63], [-10.76, 3.27, 20.64], [-10.77, 2.23, 22.24], [0.03, 1.1, 22.18], [-9.22, 8.66, 23.69], [-10.78, 3.44, 23.7], [1.53, 6.3, 7.03], [-0.0, 5.48, 6.79], [-0.0, 4.35, 8.26], [1.54, 7.64, 8.3], [1.54, 6.52, 9.87], [-0.0, 5.43, 9.84], [-0.0, 4.35, 11.38], [1.54, 7.62, 11.38], [1.54, 6.53, 12.92], [0.0, 5.44, 12.92], [0.0, 4.35, 14.46], [1.54, 7.61, 14.46], [1.54, 6.53, 16.0], [0.0, 5.44, 16.0], [0.0, 4.35, 17.53], [1.54, 7.61, 17.53], [1.55, 6.52, 19.06], [0.0, 5.44, 19.06], [0.01, 4.35, 20.59], [1.55, 7.61, 20.59], [1.52, 6.52, 22.11], [-0.01, 5.45, 22.09], [-0.06, 4.38, 23.64], [1.52, 7.65, 23.61], [-7.17, 5.44, 36.44], [0.6, 5.92, 35.7], [-8.87, 6.84, 35.16], [-9.94, 4.57, 34.58], [-7.17, 7.35, 33.41], [-8.27, 5.09, 32.77], [-5.48, 5.95, 32.12], [-9.9, 6.5, 31.45], [-7.18, 5.34, 30.31], [0.7, 5.99, 29.71], [-8.87, 6.74, 29.11], [-9.88, 4.56, 28.25], [-7.56, 7.13, 25.51], [-8.82, 5.11, 25.98], [-5.9, 5.23, 26.0], [1.59, 6.76, 25.38], [-1.63, 7.18, 36.44], [-6.16, 7.66, 35.7], [-3.34, 8.58, 35.16], [-4.4, 6.31, 34.58], [-4.71, 0.38, 33.41], [-2.73, 6.83, 32.77], [0.06, 7.69, 32.12], [-4.36, 8.24, 31.45], [-1.67, 7.18, 30.38], [-6.12, 7.7, 29.81], [-3.31, 8.64, 29.15], [-4.93, 6.16, 28.32], [-1.13, 8.67, 27.06], [-2.84, 6.87, 27.14], [-0.89, 6.13, 25.2], [-4.77, 7.39, 25.54], [-11.48, 0.22, 36.44], [-3.7, 0.7, 35.7], [-0.87, 1.62, 35.16], [1.14, 8.05, 34.58], [-11.47, 2.12, 33.41], [2.81, 8.57, 32.77], [-9.78, 0.73, 32.12], [-1.9, 1.28, 31.45], [-11.44, 0.15, 30.35], [-3.5, 0.66, 29.61], [-0.67, 1.51, 28.99], [1.34, 8.06, 28.16], [-11.25, 2.06, 27.24], [-0.16, 0.18, 26.15], [-9.48, 0.69, 25.99], [-1.66, 1.99, 25.16], [-5.94, 1.96, 36.44], [-10.47, 2.44, 35.7], [-7.64, 3.36, 35.16], [-8.71, 1.09, 34.58], [-5.94, 3.87, 33.41], [-7.04, 1.61, 32.77], [-4.25, 2.47, 32.12], [-8.67, 3.02, 31.45], [-5.89, 1.89, 30.43], [-10.34, 2.58, 29.7], [-7.55, 3.09, 29.07], [-8.76, 0.95, 28.37], [-5.82, 3.04, 27.13], [-6.56, 0.8, 26.2], [-4.07, 1.57, 25.2], [-8.08, 2.65, 25.47], [-0.4, 3.7, 36.44], [-4.93, 4.18, 35.7], [-2.1, 5.1, 35.16], [-3.17, 2.83, 34.58], [-0.4, 5.61, 33.41], [-1.5, 3.35, 32.77], [1.29, 4.21, 32.12], [-3.13, 4.76, 31.45], [-0.41, 3.63, 30.35], [-4.9, 4.23, 29.85], [-2.15, 5.04, 29.23], [-3.55, 2.76, 28.33], [-0.43, 5.62, 27.54], [-1.65, 3.42, 27.05], [0.95, 4.16, 26.06], [-3.32, 4.86, 25.83]], "largest_force_eV_per_A": 0.076}, "notes_on_the_results": {"warnings": ["Alone, the slab of SiC has states deep in its gap, as a face that isn't fully reconstructed does. Its bare levels, the dipole and the work may therefore be far from a real surface's, and so may the line-up where the crystals hardly bond.", "The joined cell has rearranged, moving an atom of Pt in PtGe by 2.0 Å, and another search could end elsewhere."]}, "run_times": ["structure search with the learned potential PET-MAD and D3 (272 atoms): 1,174 s on 16 vCPUs (AMD EPYC).", "r²SCAN+rVV10 potentials and edges of a bulk crystal in our DFT code (2 atoms): 6 s on 16 vCPUs (Intel Xeon).", "HSE06 band edges of a bulk crystal in our DFT code (2 atoms): 8 s on 16 vCPUs (Intel Xeon).", "r²SCAN+rVV10 relaxation of a slab in our DFT code, 3 runs (80 to 272 atoms): 98 to 963 s each on 16 vCPUs (Intel Xeon).", "r²SCAN+rVV10 single point of a slab in our DFT code (272 atoms): 367 s on 60 vCPUs (AMD EPYC).", "r²SCAN+rVV10 single point of a slab in our DFT code, 2 runs (80 to 192 atoms): 222 to 358 s each on 16 vCPUs (Intel Xeon)."]}